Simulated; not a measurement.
{"reaction": "ScBr3 + H → ScBr2 + HBr", "what": "Abstraction in the gas: H takes Br from Sc.", "about": "One reaction of two uncharged molecules in the gas. The first is a precursor for atomic layer or chemical vapour deposition, a fragment of one or the product of its earlier exchanges, and the other a co-reactant, etchant, by-product or radical that it may meet. Such reactions run where doses overlap, and are only analogues of those on a surface. The reaction was listed by rule, so the same pair may react faster in another way, and its molecules may never have been made. Each is taken as a monomer, though some, such as BH3 and many of Al's, dimerise. Formulas show which atoms are joined, and no multiple bonds.", "method": {"program": "PySCF 2.15.1, in Gaussian basis sets with density fitting. Elements beyond Kr have scalar-relativistic core potentials, and lighter ones no relativity.", "search": "The learned potential OrbMol-v2 searched each molecule's shapes, conformers and spins. It sought the path from random guesses with the bonds half made, and by drawing the free molecules together, and followed each saddle down on both sides. Isomers of one complex are taken to interconvert freely.", "structures": "The lowest few forms of each molecule and the lowest path's saddles were relaxed in ωB97X-D3(BJ), in def2-TZVP with def2-SVP on C and H. So were that path's intermediates, and the reactants' complex and the deepest one where the potential binds them by over 34 kJ/mol, in one whole spin. That functional also gave the harmonic vibrations (by finite differences), the dipoles, the Mayer bond orders and the Hirshfeld charges, whose free atoms are spherical, spin-restricted Hartree–Fock ones.", "energies": "Single points on those structures in def2-TZVPD, with no counterpoise correction. ωB97M-V is the main method, and each molecule has the spin that is lowest in it. Open shells are unrestricted, and so is a singlet saddle, pair's complex or molecule with a partly filled d shell, where ωB97X-D3(BJ) finds that lower. Those states were tested for stability only in that functional, from which the others start. The d⁰ molecules of Cr, Ru and Os were tested too, unless a doubt says otherwise, but are taken as open shells only where all four functionals prefer that by 8 kJ/mol or more, since exact exchange favours it. Other singlet molecules are restricted and untested. r²SCAN has no exact exchange, and usually puts barriers too low. Spin–orbit coupling is left out, but for the levels of free O, OH and halogen atoms, which are from separate first-order PBE0 runs in our DFT code.", "CCSD(T)": "On restricted Hartree–Fock orbitals with a frozen core, in def2-TZVPP, plus MP2's change on going to def2-QZVPP. It isn't extrapolated to a complete basis. Transition metals' outer s and p shells, and the d shells of Ga to Br and In to I, are correlated in these valence bases with no counterpoise correction, which overbinds their saddles and complexes (by up to 26 kJ/mol, or 39%, in a few tests in MP2).", "thermal_terms": "Ideal gases at 1 bar, of rigid rotors with unscaled harmonic vibrations, each in one conformer. The entropy of modes under about 100 cm⁻¹ is damped by Grimme's formula. All the methods share these terms.", "rates": "Transition-state theory from the free reactants over each saddle, with Eckart's tunnelling. That is in series with their meeting, as hard spheres 5 Å across, and with the products' parting, by detailed balance with such a meeting (or for a single product, with its falling apart at kT/h). They're forward rates, in the limit of high pressure, with any complex in a steady state. An error of 10 kJ/mol changes one eightfold at 300 °C. The shared entropies' error can be tenfold too, and isn't in the spread."}, "known_errors": ["Against measurements on small molecules, ωB97M-V missed three of our five marks. Its reaction enthalpies are off by 7 kJ/mol on average (8%) in 27 cases with no transition metal, which passed, and by 20 (24%) in 14 with one, which missed. Its 16 rates of abstraction are off threefold on average, which passed. Its 12 other rates are off twentyfold, and their changes between like cases by 106%, which missed. The worst are its only two of transition metals: Ti(NMe2)4 with NH3 is ten million times too slow, for no known reason, and Fe(CO)4 with H2, which changes spin, 20,000 times too fast. Its 20 activation energies are off by 7 kJ/mol (42%), which missed. In that order CCSD(T), which lacks that Ti case, is off by 6%, 16%, elevenfold, eightfold and 21%. Four more cases have no calculated rate. Nearly all the rates are of silanes and germanes, and none is of Mo, W, Ru, Rh or Ir, nor of an exchange between centres, a silylation, an addition to an oxo or a transfer of O.", "In 47 random cases with a rate, most of them small, a separate search from other random starts gave one over ten times higher in 1 (2%), by 300,000 times, and over ten times lower in 2.", "DFT refines only the potential's lowest saddle for a stage, unless that fails. "], "molecules": {"ScBr3": {"spin": "singlet", "reacting_bonds": ["Sc–Br 2.41 Å, order 1.12"], "charges_e": ["Sc +0.59"], "dipole_D": 0.01, "symmetry_number": 6}, "H": {"spin": "doublet", "dipole_D": 0.0, "symmetry_number": 1}, "ScBr2": {"spin": "doublet", "charges_e": ["Sc +0.60"], "dipole_D": 0.17, "symmetry_number": 2}, "HBr": {"spin": "singlet", "reacting_bonds": ["H–Br 1.42 Å, order 0.99"], "dipole_D": 0.95, "symmetry_number": 1}}, "reaction_enthalpy_at_298_K_kJ_mol": {"ωB97M-V": 45.3, "PW6B95-D3(BJ)": 60.9, "PBE0-D3(BJ)": 68.6, "r²SCAN-D4": 88.9, "CCSD(T)": 79.9, "range": "43.6 kJ/mol, 63% of their mean size", "signs": "agree"}, "of_which_zero_point_kJ_mol": 12.8, "reaction_entropy_at_298_K_J_mol_K": 34.9, "ωB97M-V_reaction_free_energy_at_1_bar_kJ_mol": {"100 °C": 32.1, "200 °C": 28.6, "300 °C": 25.3, "400 °C": 22.2}, "paths": [{"whole_spin": "doublet", "tries": 264, "path": "The lowest found. A lower one may exist.", "stages": [{"saddle_between": "the reactants' complex and the products' complex, by descents in DFT", "imaginary_mode_cm-1": "220i", "enthalpy_over_the_free_reactants_at_298_K_kJ_mol": {"ωB97M-V": -1.7, "PW6B95-D3(BJ)": 6.0, "PBE0-D3(BJ)": 7.6, "r²SCAN-D4": 10.0, "CCSD(T)": 14.2, "range": "15.9 kJ/mol, of values near zero", "signs": "too near zero to tell"}, "of_which_zero_point_kJ_mol": 13.6, "entropy_at_298_K_J_mol_K": -69.0, "parting": ["Sc–Br 2.74 Å, order 0.40"], "forming": ["H–Br 1.44 Å, order 0.89"], "charge_on_the_first_reactants_atoms_e": -0.14, "spin_on_them": 0.98, "structure_Å": "Sc 0.00 0.00 0.00; Br -2.22 -0.85 -0.70; Br 1.85 -1.96 -0.51; Br 1.28 2.06 0.52; H 1.68 -1.18 -1.71"}], "lowest_complexes_found": [{"what": "the reactants' complex", "enthalpy_over_the_free_reactants_at_298_K_kJ_mol": {"ωB97M-V": -28.6, "PW6B95-D3(BJ)": -36.3, "PBE0-D3(BJ)": -36.5, "r²SCAN-D4": -47.0, "range": "18.4 kJ/mol, 50% of their mean size", "signs": "agree"}, "entropy_at_298_K_J_mol_K": -84.1, "parting": ["Sc–Br 2.50 Å, order 0.84"], "forming": ["H–Br 1.99 Å, order 0.30"], "other_bonds_between_the_two": ["Sc–H 1.97 Å, order 0.49"], "charge_on_the_first_reactants_atoms_e": 0.0, "spin_on_them": 0.65}]}], "rates": {"°C": [100, 200, 300, 400], "log10_rate_constant_cm3_per_molecule_and_s": {"ωB97M-V": [-14.0, -12.6, -11.8, -11.1], "PW6B95-D3(BJ)": [-16.2, -14.4, -13.2, -12.3], "PBE0-D3(BJ)": [-17.3, -15.2, -13.9, -12.9], "r²SCAN-D4": [-20.1, -17.5, -15.7, -14.5], "CCSD(T)": [-18.9, -16.5, -14.9, -13.8], "range": [6.1, 4.9, 3.9, 3.4]}, "ωB97M-V_log10_chance_per_collision": [-5.4, -4.0, -3.2, -2.6], "ωB97M-V_limited_at_300_°C_by": "the products' parting, so this is only a ceiling, and the need to line up can make the real rate far lower", "ωB97M-V_tunnelling_factor_at_the_highest_saddle": [1.0, 1.0, 1.0, 1.0]}, "doubts": ["Some of these results are doubtful; see the notes after them."], "notes_on_the_results": {"doubts": ["Its highest saddle lies below the free reactants in electronic energy, where transition-state theory overstates the rate. No barrier was sought on the way into the complex before it."]}, "run_times": ["search over shapes, conformers and spins, with the learned potential OrbMol-v2, 3 runs (2 to 4 atoms): 14 to 17 s each on 4 vCPUs (AMD EPYC, Intel Xeon).", "ωB97X-D3(BJ) relaxations and vibrations, and single points in four functionals, in PySCF (4 atoms): 132 s on 8 vCPUs (AMD EPYC).", "ωB97X-D3(BJ) relaxations and vibrations, and single points in four functionals, in PySCF, 2 runs (1 to 2 atoms): 3 to 10 s each on 4 vCPUs (AMD EPYC).", "ωB97X-D3(BJ) relaxations and vibrations, and single points in four functionals, in PySCF (3 atoms): 122 s on 16 vCPUs (AMD EPYC).", "search for a reaction's path, with the learned potential OrbMol-v2, 2 runs (5 atoms): 145 to 254 s each on 16 vCPUs (AMD EPYC).", "ωB97X-D3(BJ) saddle search and vibrations, and single points in four functionals, in PySCF (5 atoms): 1,668 s on 8 vCPUs (AMD EPYC).", "ωB97X-D3(BJ) relaxation of a complex, its vibrations, and single points in four functionals, in PySCF (5 atoms): 761 s on 8 vCPUs (AMD EPYC).", "CCSD(T) in a triple-zeta basis, and MP2 in that and a quadruple-zeta one, in PySCF (5 atoms): 3,184 s on 16 vCPUs (Intel Xeon).", "CCSD(T) in a triple-zeta basis, and MP2 in that and a quadruple-zeta one, in PySCF, 2 runs (3 to 4 atoms): 346 to 535 s each on 8 vCPUs (AMD EPYC).", "CCSD(T) in a triple-zeta basis, and MP2 in that and a quadruple-zeta one, in PySCF, 2 runs (1 to 2 atoms): 2 to 6 s each on 4 vCPUs (AMD EPYC)."]}